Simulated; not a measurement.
{"series": "Ordered monolayers: R–PO(OH)₂ → RPO₃H* + H*; bare rutile TiO₂(110); 5.23 molecules per nm²", "what_changes": "the tail", "about": "These values are gathered from the members' own records, and the series may have further members that aren't given here. A pair of members is compared in the methods that have both. The methods disagree on it if two put it in opposite orders, each by more than any stated margin, and it's otherwise too close to tell if one is within that margin. Signs are counted likewise. A percentage is null where the mean size is within the margin. Agreement between methods doesn't show that they're right.", "quantities": [{"quantity": "the energy of the equation, per molecule, in eV", "methods_and_checks": ["Plane-wave PAW DFT in VASP 6.6.1, at 0 K with no vibrations. rev-vdW-DF2 relaxed the structures, and r²SCAN+rVV10, optB88-vdW and BEEF-vdW are single points on those. These calculations missed our marks against measured monolayers, as their changes of work function are off by 69 to 87%, mostly too negative, and their energies are unchecked. A second, harder search of 55 random layers found a packing over 0.1 eV lower for 3 of them, by up to 0.3 eV (16%). It moved their changes of work function, which depend strongly on the packing, by about 0.14 eV (12%) on average, and by up to 1.6 eV."], "members": [{"member": "R = ethyl", "note": "Not every molecule has a bond to the face, going by distances. A proton has passed between the cell's heads, which hold 0 and 2 acidic H, so the equation gives only their average form.", "rev-vdW-DF2": -1.97, "r²SCAN+rVV10": -2.18, "optB88-vdW": -2.19, "BEEF-vdW": -1.33}, {"member": "R = butyl", "note": "Not every molecule has a bond to the face, going by distances. Protons moved as it relaxed. In each cell the molecules have given 1 to the face, where by the equation they give 2. The values are of the relaxed structure.", "rev-vdW-DF2": -2.13, "r²SCAN+rVV10": -2.35, "optB88-vdW": -2.42, "BEEF-vdW": -1.47}, {"member": "R = benzyl", "note": "Not every molecule has a bond to the face, going by distances. Protons moved as it relaxed. In each cell the molecules have given 1 to the face, where by the equation they give 2. The values are of the relaxed structure.", "rev-vdW-DF2": -2.05, "r²SCAN+rVV10": -2.27, "optB88-vdW": -2.36, "BEEF-vdW": -1.21}, {"member": "R = octyl", "note": "Not every molecule has a bond to the face, going by distances. Protons moved as it relaxed. In each cell the molecules have given 1 to the face, where by the equation they give 2. The values are of the relaxed structure.", "rev-vdW-DF2": -2.44, "r²SCAN+rVV10": -2.67, "optB88-vdW": -2.87, "BEEF-vdW": -1.7}, {"member": "R = 11-aminoundecyl", "note": "Not every molecule has a bond to the face, going by distances. Protons moved as it relaxed. In each cell the molecules have given 1 to the face, where by the equation they give 2. The values are of the relaxed structure.", "rev-vdW-DF2": -2.82, "r²SCAN+rVV10": -3.05, "optB88-vdW": -3.38, "BEEF-vdW": -1.96}, {"member": "R = 11-hydroxyundecyl", "note": "Not every molecule has a bond to the face, going by distances. Protons moved as it relaxed. In each cell the molecules have given 1 to the face, where by the equation they give 2. The values are of the relaxed structure.", "rev-vdW-DF2": -2.85, "r²SCAN+rVV10": -3.01, "optB88-vdW": -3.38, "BEEF-vdW": -2.11}, {"member": "R = undec-10-enyl", "note": "Not every molecule has a bond to the face, going by distances. Protons moved as it relaxed. In each cell the molecules have given 1 to the face, where by the equation they give 2. The values are of the relaxed structure.", "rev-vdW-DF2": -2.65, "r²SCAN+rVV10": -2.88, "optB88-vdW": -3.17, "BEEF-vdW": -1.86}, {"member": "R = undecyl", "note": "Not every molecule has a bond to the face, going by distances. Protons moved as it relaxed. In each cell the molecules have given 1 to the face, where by the equation they give 2. The values are of the relaxed structure.", "rev-vdW-DF2": -2.69, "r²SCAN+rVV10": -2.92, "optB88-vdW": -3.23, "BEEF-vdW": -1.9}, {"member": "R = biphenyl-4-yl", "note": "Not every molecule has a bond to the face, going by distances. Protons moved as it relaxed. In each cell the molecules have given 1 to the face, where by the equation they give 2. The values are of the relaxed structure.", "rev-vdW-DF2": -2.32, "r²SCAN+rVV10": -2.6, "optB88-vdW": -2.75, "BEEF-vdW": -1.25}, {"member": "R = dodecyl", "note": "Not every molecule has a bond to the face, going by distances. Protons moved as it relaxed. In each cell the molecules have given 1 to the face, where by the equation they give 2. The values are of the relaxed structure.", "rev-vdW-DF2": -2.77, "r²SCAN+rVV10": -3.0, "optB88-vdW": -3.35, "BEEF-vdW": -1.95}, {"member": "R = octadecyl", "note": "Not every molecule has a bond to the face, going by distances. Protons moved as it relaxed. In each cell the molecules have given 1 to the face, where by the equation they give 2. The values are of the relaxed structure.", "rev-vdW-DF2": -3.27, "r²SCAN+rVV10": -3.5, "optB88-vdW": -4.06, "BEEF-vdW": -2.32}], "agreement": {"margin": 0.1, "all methods": {"on_each_member's_sign": {"agree": 11, "disagree": 0}, "on_each_pair's_order": {"agree": 40, "disagree": 2, "too_close_to_tell": 13}}, "r²SCAN+rVV10 against rev-vdW-DF2": {"on_each_member's_sign": {"agree": 11, "disagree": 0}, "on_each_pair's_order": {"agree": 46, "disagree": 0, "too_close_to_tell": 9}, "mean_difference": -0.225, "mean_absolute_difference_as_percent_of_the_mean_size": 8.8, "mean_absolute_difference_in_changes_between_members_as_percent_of_their_mean_size": 5.7}, "optB88-vdW against rev-vdW-DF2": {"on_each_member's_sign": {"agree": 11, "disagree": 0}, "on_each_pair's_order": {"agree": 48, "disagree": 0, "too_close_to_tell": 7}, "mean_difference": -0.473, "mean_absolute_difference_as_percent_of_the_mean_size": 18.6, "mean_absolute_difference_in_changes_between_members_as_percent_of_their_mean_size": 39.3}, "BEEF-vdW against rev-vdW-DF2": {"on_each_member's_sign": {"agree": 11, "disagree": 0}, "on_each_pair's_order": {"agree": 42, "disagree": 1, "too_close_to_tell": 12}, "mean_difference": 0.809, "mean_absolute_difference_as_percent_of_the_mean_size": 31.8, "mean_absolute_difference_in_changes_between_members_as_percent_of_their_mean_size": 30.2}}}, {"quantity": "the change of work function, in eV", "methods_and_checks": ["Plane-wave PAW DFT in VASP 6.6.1, at 0 K with no vibrations. rev-vdW-DF2 relaxed the structures, and r²SCAN+rVV10, optB88-vdW and BEEF-vdW are single points on those. These calculations missed our marks against measured monolayers, as their changes of work function are off by 69 to 87%, mostly too negative, and their energies are unchecked. A second, harder search of 55 random layers found a packing over 0.1 eV lower for 3 of them, by up to 0.3 eV (16%). It moved their changes of work function, which depend strongly on the packing, by about 0.14 eV (12%) on average, and by up to 1.6 eV."], "members": [{"member": "R = ethyl", "note": "Not every molecule has a bond to the face, going by distances. A proton has passed between the cell's heads, which hold 0 and 2 acidic H, so the equation gives only their average form.", "rev-vdW-DF2": -0.92, "r²SCAN+rVV10": -0.87, "optB88-vdW": -0.91, "BEEF-vdW": -0.82}, {"member": "R = butyl", "note": "Not every molecule has a bond to the face, going by distances. Protons moved as it relaxed. In each cell the molecules have given 1 to the face, where by the equation they give 2. The values are of the relaxed structure.", "rev-vdW-DF2": -1.66, "r²SCAN+rVV10": -1.66, "optB88-vdW": -1.66, "BEEF-vdW": -1.59}, {"member": "R = benzyl", "note": "Not every molecule has a bond to the face, going by distances. Protons moved as it relaxed. In each cell the molecules have given 1 to the face, where by the equation they give 2. The values are of the relaxed structure.", "rev-vdW-DF2": -1.51, "r²SCAN+rVV10": -1.5, "optB88-vdW": -1.52, "BEEF-vdW": -1.46}, {"member": "R = octyl", "note": "Not every molecule has a bond to the face, going by distances. Protons moved as it relaxed. In each cell the molecules have given 1 to the face, where by the equation they give 2. The values are of the relaxed structure.", "rev-vdW-DF2": -1.15, "r²SCAN+rVV10": -1.13, "optB88-vdW": -1.15, "BEEF-vdW": -1.08}, {"member": "R = 11-aminoundecyl", "note": "Not every molecule has a bond to the face, going by distances. Protons moved as it relaxed. In each cell the molecules have given 1 to the face, where by the equation they give 2. The values are of the relaxed structure.", "rev-vdW-DF2": -1.18, "r²SCAN+rVV10": -1.18, "optB88-vdW": -1.17, "BEEF-vdW": -1.1}, {"member": "R = 11-hydroxyundecyl", "note": "Not every molecule has a bond to the face, going by distances. Protons moved as it relaxed. In each cell the molecules have given 1 to the face, where by the equation they give 2. The values are of the relaxed structure.", "rev-vdW-DF2": -0.24, "r²SCAN+rVV10": -0.22, "optB88-vdW": -0.23, "BEEF-vdW": -0.15}, {"member": "R = undec-10-enyl", "note": "Not every molecule has a bond to the face, going by distances. Protons moved as it relaxed. In each cell the molecules have given 1 to the face, where by the equation they give 2. The values are of the relaxed structure.", "rev-vdW-DF2": -1.16, "r²SCAN+rVV10": -1.14, "optB88-vdW": -1.16, "BEEF-vdW": -1.1}, {"member": "R = undecyl", "note": "Not every molecule has a bond to the face, going by distances. Protons moved as it relaxed. In each cell the molecules have given 1 to the face, where by the equation they give 2. The values are of the relaxed structure.", "rev-vdW-DF2": -1.55, "r²SCAN+rVV10": -1.55, "optB88-vdW": -1.55, "BEEF-vdW": -1.49}, {"member": "R = biphenyl-4-yl", "note": "Not every molecule has a bond to the face, going by distances. Protons moved as it relaxed. In each cell the molecules have given 1 to the face, where by the equation they give 2. The values are of the relaxed structure.", "rev-vdW-DF2": -1.79, "r²SCAN+rVV10": -1.8, "optB88-vdW": -1.79, "BEEF-vdW": -1.74}, {"member": "R = dodecyl", "note": "Not every molecule has a bond to the face, going by distances. Protons moved as it relaxed. In each cell the molecules have given 1 to the face, where by the equation they give 2. The values are of the relaxed structure.", "rev-vdW-DF2": -1.6, "r²SCAN+rVV10": -1.59, "optB88-vdW": -1.59, "BEEF-vdW": -1.53}, {"member": "R = octadecyl", "note": "Not every molecule has a bond to the face, going by distances. Protons moved as it relaxed. In each cell the molecules have given 1 to the face, where by the equation they give 2. The values are of the relaxed structure.", "rev-vdW-DF2": -1.6, "r²SCAN+rVV10": -1.6, "optB88-vdW": -1.6, "BEEF-vdW": -1.54}], "agreement": {"margin": 0.3, "all methods": {"on_each_member's_sign": {"agree": 10, "disagree": 0, "too_close_to_tell": 1}, "on_each_pair's_order": {"agree": 34, "disagree": 0, "too_close_to_tell": 21}}, "r²SCAN+rVV10 against rev-vdW-DF2": {"on_each_member's_sign": {"agree": 10, "disagree": 0, "too_close_to_tell": 1}, "on_each_pair's_order": {"agree": 34, "disagree": 0, "too_close_to_tell": 21}, "mean_difference": 0.0109, "mean_absolute_difference_as_percent_of_the_mean_size": 1.0, "mean_absolute_difference_in_changes_between_members_as_percent_of_their_mean_size": 3.7}, "optB88-vdW against rev-vdW-DF2": {"on_each_member's_sign": {"agree": 10, "disagree": 0, "too_close_to_tell": 1}, "on_each_pair's_order": {"agree": 34, "disagree": 0, "too_close_to_tell": 21}, "mean_difference": 0.00273, "mean_absolute_difference_as_percent_of_the_mean_size": 0.3, "mean_absolute_difference_in_changes_between_members_as_percent_of_their_mean_size": 1.4}, "BEEF-vdW against rev-vdW-DF2": {"on_each_member's_sign": {"agree": 10, "disagree": 0, "too_close_to_tell": 1}, "on_each_pair's_order": {"agree": 34, "disagree": 0, "too_close_to_tell": 21}, "mean_difference": 0.0691, "mean_absolute_difference_as_percent_of_the_mean_size": 5.3, "mean_absolute_difference_in_changes_between_members_as_percent_of_their_mean_size": 3.8}}}]}